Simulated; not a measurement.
{"formula": "Zr2Ni2SnSb", "space_group": "I-42d", "property": "orbital make-up of the electronic states", "method": {"name": "r²SCAN, with Löwdin's projections of the states", "program": "our DFT code", "known_error": "In our tests on 61 crystals, our DFT code and VASP agreed within 0.05 eV on a centre and 1 point on a share nine times in ten, but another choice of orbitals often changes a share by 10 to 60% of itself, and typically moves a centre by 0.1 eV, or by 0.3 for an early metal's d and 0.7 for a metal's p."}, "notes": ["Our DFT code projects the states on free atoms' orbitals, made orthogonal by Löwdin's method, and our own script averages over energy, so counts and shares are approximate.", "A shell's centre is the mean energy of the middle 80% of its filled states, over all its element's atoms, and its marks are the means around their 10% and 90% points. Its count includes its share of the bonds, so a formally empty shell has one too.", "Energies are from the Fermi level, and states are counted down to −12 eV, or −17 for Zr 4d, Sn 5s, Sn 5p, Sb 5s and Sb 5p. A shell may have gaps between its marks, so its centre is a mean and needn't be a level. Weight in a distant band can pull a mark far out, and the centre too.", "Densities of states are of both spins, and are converged to about 5%, except beside narrow peaks and in dips. Those at the Fermi level are averaged over about 0.1 eV, so beside a steep edge they take in its tail.", "The rest of the states lies in shells that aren't named, such as most elements' outer s, or in no orbital, as between the atoms. Most metals' empty p shells aren't projected on, so their neighbours' counts and shares take in part of that weight.", "These states are calculated without spin–orbit coupling, which would split Sb 5p and Sn 5p."], "values": {"filled_shells": {"Zr 4d": {"electrons_per_atom": 3.2, "centre_eV": -3.2, "lower_mark_eV": -6.5, "upper_mark_eV": -1.3}, "Ni 3d": {"electrons_per_atom": 8.9, "centre_eV": -3.06, "lower_mark_eV": -4.2, "upper_mark_eV": -2.2}, "Sn 5s": {"electrons_per_atom": 1.3, "centre_eV": -8.88, "lower_mark_eV": -9.4, "upper_mark_eV": -5.9}, "Sn 5p": {"electrons_per_atom": 3.2, "centre_eV": -3.59, "lower_mark_eV": -5.8, "upper_mark_eV": -1.9}, "Sb 5s": {"electrons_per_atom": 1.5, "centre_eV": -11.21, "lower_mark_eV": -11.8, "upper_mark_eV": -8.3}, "Sb 5p": {"electrons_per_atom": 3.7, "centre_eV": -4.58, "lower_mark_eV": -6.1, "upper_mark_eV": -2.2}}, "states_at_the_fermi_level_per_eV_per_atom": 0.4, "mean_states_per_eV_per_atom_in_ranges_from_the_fermi_level": {"−1.5 to 0 eV": 0.12, "−0.3 to 0 eV": 0.33, "0 to 0.3 eV": 0.51, "0 to 1.5 eV": 0.9}, "shares_at_the_fermi_level_percent": {"Zr 4d": 52, "Ni 3d": 29, "Sn 5p": 7, "Sb 5p": 6, "the rest": 5}, "states_at_the_fermi_level_per_eV_per_atom_of_its_element": {"Zr 4d": 0.63, "Ni 3d": 0.35, "Sn 5s": 0.006, "Sn 5p": 0.17, "Sb 5s": 0.009, "Sb 5p": 0.15}}, "structure": {"cell": {"a": 6.109, "c": 12.228}, "sites": [["Zr", "8c", 0, 0, 0.248], ["Ni", "8d", 0.254, 0.25, 0.125], ["Sn", "4a", 0, 0, 0], ["Sb", "4b", 0, 0, 0.5]], "relaxed_in": "r²SCAN", "starting_structure": "a guess, made by putting other elements into another crystal's structure, and relaxing or resizing it with learned potentials"}, "ground_state": {"method": "r²SCAN", "program": "our DFT code", "energy_above_hull_meV_per_atom": 0, "magnetic_order": "none"}, "notes_on_the_results": {"notes": ["Within 1.5 eV of the Fermi level the density of states, per eV and atom and averaged over about 0.1 eV, is highest (1.64) at +1.15 eV. Unaveraged, it is under 0.002, as in a gap or a very light band, from about −1.43 to −0.73 eV."]}, "run_times": {"this_property": ["Our DFT code, r²SCAN single point with density of states (12 atoms, 7×7×7 k-mesh, 12×12×12 k-mesh for the density of states): 33 s on 16 vCPUs (AMD EPYC)."]}}